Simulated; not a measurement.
{"property": "nucleation of a metal on a surface: a small cluster, flat against heaped", "metal": "Ag", "atoms": 5, "substrate": "bare β-Mo₂N(001)", "series": ["Ag clusters on bare β-Mo₂N(001), by the number of atoms", "Clusters of 5 atoms on bare β-Mo₂N(001), by the metal", "Clusters of 5 Ag atoms, by the substrate"], "slab": "The slab was cut from the bulk crystal, with 4 atomic layers. The lowest 2 are held at the bulk's places. Its cell has 96 atoms. In r²SCAN+rVV10 this slab is slightly lower with weak magnetic moments, which may be an artefact of the functional.", "method": "Plane-wave PAW DFT, with a dipole correction, a 3×3 k-mesh and 0.15 eV of Gaussian smearing, from which the energies are extrapolated to none. PBEsol (cutoff 510 eV) chose the structures. r²SCAN+rVV10 (510 eV) and RPBE (510 eV) relaxed those again wherever they give a value, with no wider search. All are on r²SCAN+rVV10's lattice. In the DFT code each final energy had a search for lower electronic states with collinear spins, which doesn't try every magnetic order. There is no spin–orbit, zero-point or thermal term, and no vibrations were calculated. The free atom is in each method's lowest state, which needn't be the real atom's.", "search": "The learned potentials PET-MAD-S v1.6.0 and PET-OMat-S v1.0.0 (with D3) and a third one relaxed 510 random, grown and altered starts, and any that split or came within 4.3 Å of its periodic image was dropped. PBEsol at 450 eV on a 2×2 k-mesh shifted off Γ began to relax 13 of their low structures, and went on with 5, of which 2 had the full settings. A potential also chose some of the relaxations' steps, but every structure here ends on DFT's own forces (at most 0.06 eV/Å, or 0.08 in the other relaxed methods).", "definitions": "A cluster is heaped if an atom sits on top of others, or stands over 1.2 Å above one and clearly further from the slab, so an upright one counts. Any other is called flat, and can be tilted, puckered or even three-dimensional. Either may be a saddle. One under which a bond of the slab has parted counts apart, as reacted. Reactions, alloying and defects weren't searched for. But for their difference, the energies are of the lower of flat and heaped, and a positive binding is a gain.", "known_errors": "This method missed our own marks against measurements. In r²SCAN+rVV10, dimers' binding on metals had a median error of 47% (0.09 eV; always guessing the measured median gives 34%), too strong in 6 of 14, with the right sign in 10 of 11 changes over 0.1 eV. Lone atoms' binding, nearly all on metals, had a median error of 26% (0.53 eV; always guessing the measured median gives 15%), too strong in 21 of 26, with the right sign in 48 of 62 changes over 0.1 eV. Whether the flat cluster of six is the lower gave the observed wetting in 50 of 59 pairs, and wrongly said 'wets' in 9 and 'does not wet' in 0, while guessing that metals alone are wetted gets 50. No nitride, silica or passivated face was among these. A search of twice the effort from another seed, on 25 random pairs of this sort, ended over 0.1 eV lower for 8 of 129 structures and as much higher for 1 (by at most 1.2 eV, or 11% of that one's binding against free atoms). It found 6 forms that the first hadn't, and missed 3. With a denser mesh (and a metal one layer thicker) or a wider sheet, the binding per atom of 12 clusters of four against free atoms moved by at most 0.09 eV (2%). Heaped less flat moved by at most 0.11 eV (10% of its mean size), but for one case whose new search missed the lowest heap, by 2.0 eV.", "doubts": ["Some of these results are doubtful; see the notes after them."], "energies_eV": {"heaped less flat, for the whole cluster (positive if flat is lower)": {"PBEsol": 1.8, "r²SCAN+rVV10": 1.69, "RPBE": 1.48}, "binding per atom, against lone adatoms": {"PBEsol": 0.13, "r²SCAN+rVV10": 0.2, "RPBE": 0.08}, "binding of the last atom, against a lone adatom": {"PBEsol": 0.49, "r²SCAN+rVV10": 0.56}, "energy per atom over the bulk metal": {"PBEsol": 0.06, "r²SCAN+rVV10": 0.14, "RPBE": -0.03}, "binding per atom, against free atoms": {"PBEsol": 3.03, "r²SCAN+rVV10": 3.03, "RPBE": 2.04}}, "agreement_on_the_sign": {"heaped less flat, for the whole cluster (positive if flat is lower)": "all 3 methods agree", "binding per atom, against lone adatoms": "all 3 methods agree"}, "structures_in_PBEsol": {"surface_cell_ang": [[12.01, 0.0], [0.0, 12.01]], "flat": {"shape": "planar", "raised_atoms": 0, "distances_between_neighbours_ang": [2.83, 2.83, 2.83, 2.83], "each_atom's_nearest_in_the_slab_ang": ["Mo 2.77, Mo 2.81, Mo 2.93, Mo 2.99", "Mo 2.77, Mo 2.81, Mo 2.93, Mo 2.99", "N 2.40", "Mo 2.77, Mo 2.81, Mo 2.93, Mo 2.99", "Mo 2.77, Mo 2.81, Mo 2.93, Mo 2.99"], "heights_over_the_clean_slab's_highest_atom_but_H_ang": [1.64, 1.64, 2.05, 1.64, 1.64], "largest_move_of_a_slab_atom_but_H_ang": 0.35, "bader_charge_e": -1.15, "atoms'_Hirshfeld_moments_muB": [0.0, 0.0, 0.0, 0.0, 0.0], "moment_of_the_cell_muB": 0.0, "work_function_eV": 4.11, "binding_within_the_cluster_lifted_off_and_frozen_eV": 5.08, "binding_of_that_frozen_cluster_to_the_slab_eV": 10.09, "distance_to_its_periodic_image_ang": 6.4, "atoms_from_its_middle_ang": ["Ag -2.80 0.02 -0.08", "Ag 0.02 -2.80 -0.08", "Ag 0.00 0.00 0.33", "Ag 2.80 -0.02 -0.08", "Ag -0.02 2.80 -0.08"], "nearest_slab_atoms_ang": ["N 0.00 0.00 -2.07", "Mo -1.56 -1.56 -1.98", "Mo 1.56 1.56 -1.98", "Mo 1.50 -1.50 -2.08", "Mo -1.50 1.50 -2.08", "Mo 4.48 -1.48 -1.99", "Mo 1.48 -4.48 -1.99", "Mo -1.48 4.48 -1.99", "Mo -4.48 1.48 -1.99", "Mo -1.47 -4.49 -2.06", "Mo 4.49 1.47 -2.06", "Mo -4.49 -1.47 -2.06", "Mo 1.47 4.49 -2.06"]}, "heaped": {"shape": "three-dimensional", "raised_atoms": 1, "distances_between_neighbours_ang": [2.67, 2.67, 2.74, 2.74, 2.96, 2.96, 2.96, 2.96], "each_atom's_nearest_in_the_slab_ang": ["Mo 2.85, Mo 2.86, Mo 2.86, Mo 2.99", "Mo 2.86, Mo 2.86, Mo 2.86, Mo 2.99", "N 2.30", "N 2.30", "Mo 3.97"], "heights_over_the_clean_slab's_highest_atom_but_H_ang": [1.66, 1.66, 2.02, 2.02, 3.57], "largest_move_of_a_slab_atom_but_H_ang": 0.28, "bader_charge_e": -0.67, "atoms'_Hirshfeld_moments_muB": [0.0, 0.0, 0.0, 0.0, 0.0], "moment_of_the_cell_muB": 0.0, "work_function_eV": 4.19, "binding_within_the_cluster_lifted_off_and_frozen_eV": 6.5, "binding_of_that_frozen_cluster_to_the_slab_eV": 6.87, "distance_to_its_periodic_image_ang": 9.1, "atoms_from_its_middle_ang": ["Ag -1.40 -1.39 -0.53", "Ag 1.39 1.39 -0.53", "Ag -1.54 1.54 -0.16", "Ag 1.54 -1.54 -0.16", "Ag 0.00 0.00 1.38"], "nearest_slab_atoms_ang": ["N 1.51 -1.51 -2.47", "N -1.51 1.51 -2.47", "Mo 0.00 0.00 -2.59", "Mo 3.04 0.06 -2.44", "Mo 0.06 3.04 -2.44", "Mo -3.04 -0.06 -2.44", "Mo -0.06 -3.04 -2.44", "Mo 2.97 2.97 -2.51", "Mo -2.97 -2.97 -2.52", "Mo -2.99 2.99 -2.54", "Mo 2.99 -3.00 -2.54"]}}, "lone_adatom": {"binding_against_the_free_atom_eV": {"PBEsol": 2.9, "r²SCAN+rVV10": 2.83, "RPBE": 1.96}, "in_PBEsol": {"each_atom's_nearest_in_the_slab_ang": ["Mo 2.84, Mo 2.84, Mo 2.87, Mo 2.87"], "heights_over_the_clean_slab's_highest_atom_but_H_ang": [1.61], "largest_move_of_a_slab_atom_but_H_ang": 0.05, "bader_charge_e": -0.31, "atoms'_Hirshfeld_moments_muB": [0.0], "moment_of_the_cell_muB": 0.0, "work_function_eV": 3.97}}, "free_atom's_unpaired_electrons": {"PBEsol": 1.0, "r²SCAN+rVV10": 1.0, "RPBE": 1.0}, "bulk_metal_cohesive_energy_eV": {"PBEsol": 3.09, "r²SCAN+rVV10": 3.17, "RPBE": 2.02}, "clean_slab_in_PBEsol": {"work_function_eV": 3.91}, "other_runs": "Those of the lone adatom, the clean slab and the other references are in this pair's record of two atoms, and each smaller cluster's in its own.", "notes_on_the_results": {"doubts": ["The clean slab is magnetic in r²SCAN+rVV10, which may be an artefact, and the energies there include whatever of that magnetism the metal quenches."]}, "run_times": ["relaxations with a learned potential, and not DFT, 5 runs (101 atoms): 1 to 13 s each on one shared H100.", "search for a cluster's structures on the learned potential PET-MAD-S v1.6.0 (101 atoms): 1,021 s on 8 vCPUs (AMD EPYC).", "search for a cluster's structures on the learned potential PET-OMat-S v1.0.0 (101 atoms): 587 s on 8 vCPUs (AMD EPYC).", "PBEsol points of a first look at a cluster, in the DFT code, 5 runs (101 atoms): 91 to 282 s each on 8 vCPUs (AMD EPYC, AMD EPYC 9755, Intel Xeon).", "PBEsol points of a first look at a cluster (first steps chosen on PET-MAD-S v1.6.0, corrected to them), in the DFT code, 2 runs (101 atoms): 80 to 106 s each on 8 vCPUs (AMD EPYC).", "PBEsol points of a first look at a cluster (first steps chosen on PET-OMat-S v1.0.0, corrected to them), in the DFT code, 6 runs (101 atoms): 106 to 567 s each on 8 vCPUs (AMD EPYC, AMD EPYC 9755, Intel Xeon).", "PBEsol points that relax a cluster (first steps chosen on PET-OMat-S v1.0.0, corrected to them), in the DFT code, 3 runs (101 atoms): 58 to 351 s each on 8 vCPUs (AMD EPYC, Intel Xeon).", "PBEsol points that relax a cluster, in the DFT code (101 atoms): 271 s on 8 vCPUs (Intel Xeon).", "PBEsol points that relax a cluster (first steps chosen on PET-MAD-S v1.6.0, corrected to them), in the DFT code (101 atoms): 228 s on 8 vCPUs (AMD EPYC).", "PBEsol points that relax a cluster, with the search for lower states (first steps chosen on PET-OMat-S v1.0.0, corrected to them), in the DFT code, 2 runs (101 atoms): 482 to 599 s each on 32 vCPUs (AMD EPYC, AMD EPYC 9755).", "r²SCAN+rVV10 points that relax a cluster, with the search for lower states (first steps chosen on PET-OMat-S v1.0.0, corrected to them), in the DFT code, 2 runs (101 atoms): 1,395 to 2,070 s each on 32 vCPUs (AMD EPYC, Intel Xeon).", "RPBE points that relax a cluster, with the search for lower states (first steps chosen on PET-OMat-S v1.0.0, corrected to them), in the DFT code, 2 runs (101 atoms): 397 to 772 s each on 32 vCPUs (AMD EPYC).", "PBEsol single points of a cluster lifted off its slab, with the search for lower states, in the DFT code, 2 runs (5 atoms): 19 to 51 s each on 8 vCPUs (AMD EPYC, AMD EPYC 9755)."]}